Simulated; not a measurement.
{"formula": "Mg2TaN3", "space_group": "C2/c", "property": "lattice thermal conductivity", "of": {"temperature_K": 300}, "method": {"name": "the phonons' Boltzmann equation with three-phonon, four-phonon and isotope scattering, and wave-like tunnelling between branches, on forces from r²SCAN", "program": "The DFT code, phono3py 4.13 and FourPhonon 1.3, with our own scripts for the force constants", "known_error": "In our test of r²SCAN near 300 K on 44 crystals that are bonded in three dimensions, it lay typically 13% above single crystals' measured values and 50% above polycrystals', and one in ten was off by a factor of 2."}, "notes": ["The crystal is taken as perfectly ordered, and any mixing of its elements on one kind of site, as in a solid solution, would usually lower the conductivity, and greatly if their masses differ widely.", "The conductivity is a mean over directions, for the perfect lattice as it is at 0 K, whether or not that survives to this temperature.", "The force constants were fitted to the forces in 118 randomly displaced supercells, with Born charges found by perturbation theory with r²SCAN.", "The strongest bonds set the cubic forces' share, which says little of a loosely held atom.", "The carriers' medians are weighted by the heat that each mode carries, and that of the free path needn't be the product of the other two. These medians follow whichever modes still carry the heat, so more scattering can raise them.", "The carriers' speed along a direction is only its part that way, and the figures that name no direction are of the mean.", "Branches are counted from the lowest at each wavevector.", "The phonons' mesh has 810 wavevectors, and a listed mode's share of the heat is that of all its equivalent wavevectors together. The modes nearest Γ also stand for the longer waves that the mesh misses, so their shares, and those of the lowest frequencies, depend on the mesh.", "Tunnelling between branches is in the conductivity, and is left out of the shares of the heat and of the medians.", "The grains' walls are taken to scatter every phonon. The values by axis within one grain have the bulk crystal's tunnelling.", "Wavevectors q are in the reciprocal axes of the conventional cell.", "The values leave out spin–orbit coupling.", "The remaining notes are on the crystal's structure and ground state.", "The gap in r²SCAN is typically 20 to 30% too narrow, by our tests."], "structure": {"cell": {"a": 9.463, "b": 6.16, "c": 5.681, "beta": 117.45}, "sites": [["Mg", "8f", 0.1642, 0.08, 0.0759], ["Ta", "4e", 0, 0.4109, 0.25], ["N", "4e", 0, 0.0994, 0.25], ["N", "8f", 0.156, 0.431, 0.0748]], "relaxed_in": "r²SCAN", "starting_structure": "a guess, made by putting other elements into another crystal's structure, and relaxing or resizing it with learned potentials"}, "values": {"conductivity_W_per_m_K": 22, "conductivity_by_axis_W_per_m_K": {"a": 28, "b": 15, "c": 30}, "principal_conductivities_W_per_m_K": [15, 15, 34], "isotopically_pure_conductivity_W_per_m_K": 22, "conductivity_in_100_nm_grains_W_per_m_K": 9.0, "conductivity_by_axis_within_one_100_nm_grain_W_per_m_K": {"a": 11, "b": 6.0, "c": 14}, "frequency_below_which_heat_is_carried_in_100_nm_grains_cm-1": {"50%": 95, "90%": 293}, "percent_of_heat_by_the_lowest_three_branches_in_100_nm_grains": 70, "lattice_thermal_diffusivity_mm2_per_s": 8.9, "isochoric_heat_capacity_MJ_per_m3_K": 2.43, "heat_carriers": {"median_free_path_nm": 180, "median_speed_km_per_s": 3.6, "median_lifetime_ps": 44, "percent_of_heat_capacity_that_carries_half_the_heat": 0.58}, "heat_carriers_along_the_best_direction": {"median_speed_km_per_s": 3.2, "median_lifetime_ps": 44, "percent_of_heat_capacity_that_carries_half_the_heat": 0.38}, "heat_carriers_along_the_worst_direction": {"median_speed_km_per_s": 2.3, "median_lifetime_ps": 40, "percent_of_heat_capacity_that_carries_half_the_heat": 0.37}, "frequency_below_which_heat_is_carried_cm-1": {"50%": 62, "90%": 175}, "percent_of_heat_by_frequency_cm-1": {"0 to 50": 35, "50 to 100": 43, "100 to 150": 10, "150 to 200": 4, "200 to 250": 2, "250 to 300": 1, "over 300": 4}, "percent_of_heat_by_branch": {"1": 36, "2": 33, "3": 17, "4": 1, "5": 2, "6": 2, "7 to 36": 7}, "modes_that_carry_the_most_heat": [{"branch": 2, "at": "q = (1/5, 1/9, −1/9)", "equivalent_wavevectors": 4, "frequency_cm-1": 42, "speed_km_per_s": 4.4, "lifetime_ps": 180, "percent_of_heat": 3.6}, {"branch": 1, "at": "q = (1/5, 1/9, 0)", "equivalent_wavevectors": 4, "frequency_cm-1": 31, "speed_km_per_s": 3.9, "lifetime_ps": 220, "percent_of_heat": 3.5}, {"branch": 1, "at": "q = (0, 1/9, 0)", "equivalent_wavevectors": 2, "frequency_cm-1": 17, "speed_km_per_s": 2.8, "lifetime_ps": 800, "percent_of_heat": 3.2}, {"branch": 2, "at": "q = (1/5, 0, 0)", "equivalent_wavevectors": 2, "frequency_cm-1": 29, "speed_km_per_s": 4.0, "lifetime_ps": 290, "percent_of_heat": 3.0}, {"branch": 1, "at": "q = (0, 0, 1/9)", "equivalent_wavevectors": 2, "frequency_cm-1": 24, "speed_km_per_s": 3.6, "lifetime_ps": 340, "percent_of_heat": 2.8}, {"branch": 3, "at": "q = (0, 0, 1/9)", "equivalent_wavevectors": 2, "frequency_cm-1": 52, "speed_km_per_s": 7.3, "lifetime_ps": 82, "percent_of_heat": 2.7}, {"branch": 2, "at": "q = (0, 1/9, 0)", "equivalent_wavevectors": 2, "frequency_cm-1": 27, "speed_km_per_s": 4.3, "lifetime_ps": 270, "percent_of_heat": 2.5}, {"branch": 1, "at": "q = (0, 1/9, 1/9)", "equivalent_wavevectors": 4, "frequency_cm-1": 26, "speed_km_per_s": 3.3, "lifetime_ps": 220, "percent_of_heat": 2.4}], "heat_capacity_weighted_anharmonic_linewidth_percent_of_frequency": 1.2, "cubic_forces_at_classical_thermal_displacements_percent_of_harmonic": 13, "four_phonon_percent_of_heat_carrying_phonons_scattering": 3, "tunnelling_percent_of_conductivity": 2}, "ground_state": {"method": "r²SCAN", "program": "dft", "energy_above_hull_meV_per_atom": 0, "magnetic_order": "none"}, "notes_on_the_results": {"notes": ["The direction of the lowest principal value lies 29° from the normal to b and c.", "The conductivity would be 3% higher without four-phonon scattering, and unchanged in the relaxation-time approximation.", "Our own correction for the longest sound waves, which phono3py's mesh samples poorly, gives 15% of the conductivity.", "Tunnelling isn't calculated again for the mean values without four-phonon scattering, with one isotope of each element and in grains, but is held at 0.34 W/(m K).", "By the fitted force constants, the lowest optical mode at Γ is 119 cm⁻¹, moving the atoms mostly along a, with 94% of its kinetic energy on Ta; and the lowest mode of the waves that double the cell, at the zone-boundary point q = (1, 0, 0), is 81 cm⁻¹, moving the atoms mostly along c, with 89% of its kinetic energy on Ta.", "A separate calculation of its harmonic spectrum, by frozen waves, found no imaginary mode at its own wavevectors."]}, "run_times": {"this_property": ["Drawing of randomly displaced supercells: 2 s on 4 vCPUs (AMD EPYC).", "r²SCAN single point, 70 runs: from 9 s (48 atoms, 12 k-points) to 20 s (60 atoms, 16 k-points) on 16 vCPUs (AMD EPYC), summing to 14 min.", "r²SCAN single point, 52 runs: from 15 s (36 atoms, 12 k-points) to 29 s (48 atoms, 9 k-points) on 4 vCPUs (AMD EPYC), summing to 18 min.", "r²SCAN DFPT permittivity and Born charges with their ground state (12 atoms, 105 k-points, further k-points of its own for the field's response): 11 s on 16 vCPUs (AMD EPYC).", "phono3py and FourPhonon, phonon Boltzmann transport with three-phonon scattering and randomly sampled four-phonon processes, after a fit of force constants to given forces (12 atoms, 810 three-phonon q-points): 5.6 min on 16 vCPUs (AMD EPYC).", "Together these used 6.6 vCPU-hours."]}}